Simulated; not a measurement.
{"material": "Pnma YScO₃(100) on Fd-3m Si(110)", "family": "junctions of semiconductors and insulators", "design": {"substrate": "Si", "film": "YScO3", "fit": 1}, "method": "One abrupt interface between two stoichiometric slabs in vacuum, at 0 K, with the film strained to the substrate. Indices are on the axes of each space group's standard setting. Each crystal was relaxed beforehand in r²SCAN+rVV10 in VASP. The learned potential PET-MAD ranked its faces and endings, and with D3 chose the arrangement, and but for magnetic metals and some other magnets set the film's thinning and inner displacements and each slab's far face, which DFT holds as they are. r²SCAN+rVV10 in our DFT code (PAW, 480 eV, dipole correction) relaxed up to 6 Å on each side of the interface, and the same atoms of each slab alone, for up to three pairs of endings. The values are those of the pair with the highest work of separation less the cost of its two cuts, which is the potential's less what the bare slabs gain in DFT. Band edges are those of the unstrained bulk crystals in HSE06, plus any spin–orbit shift from r²SCAN in VASP, lined up by the atoms' potentials in each slab's middle, and followed to the interface along any field there.", "check_against_measurements": {"summary": "The valence offsets were compared with published measurements on 103 pairs, whatever face was measured, and the conduction offsets on 40, many of them derived from measured gaps. They were 0.91 and 0.93 eV off (root mean square). Half of the valence offsets were within 0.38 eV, but 19 missed by over 1 eV, and the worst by 3.9 eV. Sorted afterwards, those with a face that is said to be made neutral by a partly filled plane, or with a warning of a field, did no better than predicting no change, and those with a gap of over 6 eV were about 1.2 eV off. The work and the dipole are unchecked. About a fifth of the library was added after this comparison: most of its magnets, ordered alloys and semimetals, every crystal of over 24 atoms, and those with Pr, Nd or a noble gas.", "properties": {"valence offset": {"bar": "missed, with a mean error in a change of 0.92 eV, against a bar of 0.35 and 1.76 for predicting no change", "least_change_taken_as_resolved": "0.95 eV"}, "conduction offset": {"bar": "missed, with a mean error in a change of 0.70 eV, against a bar of 0.35 and 1.42 for predicting no change", "least_change_taken_as_resolved": "0.95 eV"}}}, "known_limit": "Our DFT code often warns that a k-mesh, which is shifted off Γ, lacks the crystal's symmetry. For 107 bulk crystals with that warning, the HSE06 gaps were within 0.1 eV of VASP's. Its effect on the slabs is untested.", "warnings": ["Nothing tests how far the two crystals would react in time, or whether this interface could be grown. Other faces, endings or oxygen contents can give very different values."], "caution": "Some of these results are doubtful; see the notes after them.", "substrate": {"formula": "Si", "space_group": "Fd-3m", "lattice_lengths_A": [5.431, 5.431, 5.431], "face": "(110)", "cells_in_the_ending": 1, "outer_planes_before_relaxing": "Si₂, Si₂ at 1.9 Å", "hse06_gap_eV": 1.12, "r2scan_rvv10_gap_without_spin_orbit_coupling_eV": 0.72, "spin_orbit_coupling_included": false, "bare_ionisation_energy_eV": 5.53, "bare_electron_affinity_eV": 4.41}, "film": {"formula": "YScO3", "space_group": "Pnma", "lattice_lengths_A": [5.715, 7.888, 5.417], "face": "(100)", "cells_in_the_ending": 1, "outer_planes_before_relaxing": "O₂, YO at 0.8 Å, Sc₂ at 1.1 Å, YO at 1.4 Å", "on_the_relaxed_bare_face": "each element's outermost atom lies at a depth of 0.0 Å for O, 0.7 Å for Y and 0.9 Å for Sc", "note": "The lattice lengths are the unstrained crystal's, and the bare levels the strained film's.", "hse06_gap_eV": 6.3, "r2scan_rvv10_gap_without_spin_orbit_coupling_eV": 5.03, "spin_orbit_coupling_included": true, "bare_ionisation_energy_eV": 7.16, "bare_electron_affinity_eV": 0.86}, "fit": "1 cell of YScO₃(100) on 2 of Si(110), with [001] along [001], in 41.7 Å² and 122 atoms; the film is strained by +0.3% and −2.6% in the plane and +0.9% along its normal", "values": {"valence_offset_eV": -4.4, "conduction_offset_eV": 0.79, "work_of_separation_J_per_m2": 1.53, "shortest_distance_across_A": 1.73, "interface_dipole_eV": -2.77, "alignment": "straddling (type I), with the lower conduction edge in Si and the higher valence edge in Si"}, "standard_errors": {"valence_offset_eV": 0.06, "conduction_offset_eV": 0.06, "interface_dipole_eV": 0.06}, "definitions": {"valence_offset_eV": "The film's valence edge less the substrate's.", "conduction_offset_eV": "The film's conduction edge less the substrate's.", "work_of_separation_J_per_m2": "The energy to part the interface into two relaxed slabs, with the film still strained.", "shortest_distance_across_A": "The shortest distance between an atom of the substrate and one of the film.", "interface_dipole_eV": "How far joining raises the film's levels against the substrate's, from where a common vacuum level puts them.", "standard_errors": "Rough allowances for tied endings, a field in a slab, charge in r²SCAN's bands or a semimetal's gap on the k-mesh. They aren't statistical, and leave out the method's own error."}, "search": ["the learned potential PET-MAD, with D3's dispersion, relaxed 32 placings, and has a work of separation of 2.13 J/m² for this one", "Si ends, before relaxing and in one cell of its face, in Si₂, Si₂ at 1.9 Å", "YScO₃ ends, before relaxing and in one cell of its face, in O₂, YO at 0.8 Å, Sc₂ at 1.1 Å, YO at 1.4 Å", "the far face of Si, away from the interface, is capped with hydrogen, which the count of atoms includes"], "other_endings": [], "bonding": "shortest distance across 1.73 Å (O–Si, the film's atom first); contacts within 1.17 times their covalent radii and 0.7 Å of both atoms' shortest: O–Si 7.2 per nm² at 1.73–1.82 Å, Y–Si 2.4 per nm² at 2.77 Å, Sc–Si 4.8 per nm² at 3.00 Å", "structure": {"cell_A": [[0.0, 5.431, 0.0], [-7.681, 0.0, 0.0], [0.0, 0.0, 56.0]], "symbols": "Si Si Si Si Si Si Si Si Si Si Si Si Si Si Si Si Si Si Si Si Si Si Si Si H H Si Si Si Si Si Si Si Si Si Si Si Si Si Si Si Si Si Si Si Si Si Si Si Si H H O O Y O Sc Sc O Y O O O O Y O Sc Sc O Y O O O O Y O Sc Sc O Y O O O O Y O Sc Sc O Y O O O O Y O Sc Sc O Y O O O O Y O Sc Sc O Y O O O O Y O Sc Sc O Y O O", "substrate_atoms": 52, "positions_from_the_learned_potential_A": [[-3.83, 1.35, 7.85], [-1.91, 0.02, 7.85], [-1.91, 4.08, 9.75], [-3.83, 2.72, 9.75], [-3.84, 1.36, 11.66], [-1.92, 0.0, 11.67], [-1.92, 4.07, 13.58], [-3.84, 2.72, 13.58], [-3.84, 1.36, 15.5], [-1.92, 0.0, 15.5], [-1.92, 4.07, 17.42], [-3.84, 2.72, 17.42], [-3.84, 1.36, 19.34], [-1.92, 0.0, 19.34], [-1.92, 4.07, 21.26], [-3.84, 2.72, 21.26], [-3.84, 1.36, 23.18], [-1.92, 0.0, 23.18], [-1.93, 4.07, 25.11], [-3.85, 2.72, 25.08], [-3.87, 1.34, 26.97], [-1.93, 0.04, 27.02], [-1.93, 4.09, 28.88], [-3.83, 2.7, 28.85], [-3.83, 2.22, 6.64], [-1.91, 4.58, 6.64], [-7.67, 1.35, 7.85], [-5.75, 0.02, 7.85], [-5.75, 4.08, 9.75], [-7.67, 2.72, 9.75], [-7.68, 1.36, 11.66], [-5.76, 0.0, 11.67], [-5.76, 4.07, 13.58], [0.0, 2.72, 13.58], [0.0, 1.36, 15.5], [-5.76, 0.0, 15.5], [-5.76, 4.07, 17.42], [0.0, 2.72, 17.42], [0.0, 1.36, 19.34], [-5.76, 0.0, 19.34], [-5.76, 4.07, 21.26], [-7.68, 2.72, 21.26], [-7.68, 1.36, 23.18], [-5.76, 0.0, 23.18], [-5.77, 4.06, 25.07], [-0.01, 2.72, 25.08], [-7.66, 1.35, 26.97], [-5.77, 5.4, 26.99], [-5.76, 4.16, 28.99], [-0.02, 2.7, 28.85], [-7.67, 2.22, 6.64], [-5.75, 4.58, 6.64], [-3.99, 3.37, 49.36], [-7.54, 3.36, 49.36], [-1.93, 2.71, 48.7], [-5.77, 0.51, 48.96], [-7.57, 5.17, 48.49], [-3.97, 5.17, 48.49], [-1.93, 4.84, 48.33], [-5.77, 2.55, 48.31], [-3.35, 1.5, 47.39], [-0.51, 1.5, 47.39], [-4.33, 4.33, 46.73], [-7.21, 4.33, 46.73], [-1.93, 0.04, 46.07], [-5.77, 1.89, 46.05], [-7.67, 2.59, 45.68], [-3.87, 2.59, 45.68], [-1.93, 3.31, 45.42], [-5.77, 5.24, 45.27], [-3.34, 0.94, 44.54], [-0.51, 0.94, 44.54], [-4.35, 3.65, 43.9], [-7.2, 3.64, 43.89], [-1.92, 2.54, 43.18], [-5.77, 0.62, 43.13], [-0.01, 5.34, 42.8], [-3.85, 5.34, 42.8], [-1.93, 4.63, 42.46], [-5.77, 2.71, 42.42], [-3.34, 1.61, 41.69], [-0.5, 1.61, 41.7], [-4.34, 4.32, 41.01], [-7.18, 4.32, 41.02], [-1.94, 5.43, 40.29], [-5.77, 1.92, 40.25], [-0.01, 2.62, 39.91], [-3.85, 2.63, 39.91], [-1.93, 3.33, 39.58], [-5.76, 5.25, 39.54], [-3.36, 0.93, 38.82], [-0.51, 0.93, 38.81], [-4.35, 3.65, 38.13], [-7.2, 3.64, 38.13], [-1.92, 2.54, 37.41], [-5.77, 0.62, 37.36], [-0.01, 5.34, 37.03], [-3.85, 5.34, 37.03], [-1.93, 4.63, 36.69], [-5.77, 2.71, 36.65], [-3.34, 1.61, 35.93], [-0.5, 1.61, 35.93], [-4.32, 4.33, 35.22], [-7.22, 4.33, 35.22], [-1.93, 0.0, 34.54], [-5.77, 1.97, 34.38], [-0.04, 2.63, 34.2], [-3.82, 2.63, 34.2], [-1.93, 3.35, 33.8], [-5.77, 5.25, 33.84], [-3.3, 0.97, 32.96], [-0.56, 0.97, 32.95], [-4.25, 3.72, 32.39], [-7.28, 3.72, 32.39], [-1.93, 2.51, 31.74], [-5.77, 0.52, 31.73], [-7.64, 5.35, 31.21], [-3.89, 5.35, 31.21], [-1.93, 4.62, 30.61], [-5.77, 2.6, 31.26], [-3.62, 1.78, 30.3], [-0.24, 1.79, 30.3]], "relaxed_positions_A": [[-3.83, 1.35, 7.85], [-1.91, 0.02, 7.85], [-1.91, 4.08, 9.75], [-3.83, 2.72, 9.75], [-3.84, 1.36, 11.66], [-1.92, 0.0, 11.67], [-1.92, 4.07, 13.58], [-3.84, 2.72, 13.58], [-3.84, 1.36, 15.5], [-1.92, 0.0, 15.5], [-1.92, 4.07, 17.42], [-3.84, 2.72, 17.42], [-3.84, 1.36, 19.34], [-1.92, 0.0, 19.34], [-1.92, 4.07, 21.26], [-3.84, 2.72, 21.26], [-3.84, 1.36, 23.18], [-1.92, 0.0, 23.18], [-1.92, 4.08, 25.13], [-3.84, 2.72, 25.1], [-3.87, 1.36, 27.03], [-1.92, 0.06, 27.03], [-1.92, 4.17, 28.96], [-3.83, 2.78, 28.88], [-3.83, 2.22, 6.64], [-1.91, 4.58, 6.64], [-7.67, 1.35, 7.85], [-5.75, 0.02, 7.85], [-5.75, 4.08, 9.75], [-7.67, 2.72, 9.75], [-7.68, 1.36, 11.66], [-5.76, 0.0, 11.67], [-5.76, 4.07, 13.58], [0.0, 2.72, 13.58], [0.0, 1.36, 15.5], [-5.76, 0.0, 15.5], [-5.76, 4.07, 17.42], [0.0, 2.72, 17.42], [0.0, 1.36, 19.34], [-5.76, 0.0, 19.34], [-5.76, 4.07, 21.26], [-7.68, 2.72, 21.26], [-7.68, 1.36, 23.18], [-5.76, 0.0, 23.18], [-5.76, 4.06, 25.08], [-0.0, 2.72, 25.1], [-7.66, 1.36, 27.03], [-5.76, 5.4, 27.0], [-5.76, 4.27, 29.06], [-0.02, 2.78, 28.88], [-7.67, 2.22, 6.64], [-5.75, 4.58, 6.64], [-3.99, 3.42, 49.41], [-7.54, 3.41, 49.41], [-1.93, 2.76, 48.74], [-5.77, 0.56, 49.01], [-7.57, 5.22, 48.54], [-3.96, 5.22, 48.54], [-1.93, 4.89, 48.38], [-5.77, 2.6, 48.36], [-3.34, 1.55, 47.44], [-0.51, 1.55, 47.44], [-4.33, 4.38, 46.77], [-7.21, 4.38, 46.77], [-1.93, 0.09, 46.11], [-5.77, 1.94, 46.09], [-7.67, 2.64, 45.73], [-3.87, 2.64, 45.72], [-1.93, 3.36, 45.46], [-5.77, 5.29, 45.32], [-3.34, 0.99, 44.59], [-0.51, 0.99, 44.59], [-4.35, 3.7, 43.94], [-7.2, 3.69, 43.94], [-1.92, 2.59, 43.22], [-5.76, 0.67, 43.18], [-0.01, 5.39, 42.84], [-3.85, 5.39, 42.84], [-1.93, 4.68, 42.51], [-5.77, 2.76, 42.46], [-3.34, 1.66, 41.74], [-0.49, 1.66, 41.74], [-4.33, 4.37, 41.06], [-7.18, 4.37, 41.06], [-1.93, 5.48, 40.34], [-5.77, 1.97, 40.29], [-0.0, 2.67, 39.96], [-3.84, 2.67, 39.96], [-1.92, 3.38, 39.62], [-5.76, 5.3, 39.58], [-3.36, 0.98, 38.86], [-0.51, 0.98, 38.86], [-4.35, 3.7, 38.18], [-7.2, 3.69, 38.17], [-1.92, 2.59, 37.45], [-5.76, 0.67, 37.41], [-0.01, 5.39, 37.07], [-3.85, 5.39, 37.07], [-1.93, 4.68, 36.74], [-5.77, 2.76, 36.69], [-3.34, 1.66, 35.97], [-0.49, 1.66, 35.97], [-4.34, 4.36, 35.32], [-7.19, 4.36, 35.32], [-1.92, 0.07, 34.54], [-5.76, 2.0, 34.47], [-0.02, 2.69, 34.22], [-3.83, 2.69, 34.22], [-1.92, 3.41, 33.87], [-5.77, 5.28, 33.85], [-3.31, 1.04, 33.02], [-0.54, 1.04, 33.02], [-4.28, 3.81, 32.5], [-7.25, 3.81, 32.5], [-1.92, 2.54, 31.78], [-5.76, 0.6, 31.8], [-7.59, 5.39, 31.15], [-3.93, 5.39, 31.16], [-1.92, 4.68, 30.71], [-5.76, 2.67, 31.32], [-3.65, 1.93, 30.37], [-0.2, 1.93, 30.37]], "largest_force_eV_per_A": 0.049}, "notes_on_the_results": {"warnings": ["Alone, the slab of Si has states deep in its gap, as a face that isn't fully reconstructed does. Its bare levels, the dipole and the work may therefore be far from a real surface's, and so may the line-up where the crystals hardly bond.", "The slab of YScO₃ carries a field, by which its levels are put 0.37 eV lower at the interface than in its middle. The values are less sure for that.", "The joined cell has next to no gap in r²SCAN, so the offsets depend on how the states there are filled."]}, "run_times": ["structure search with the learned potential PET-MAD and D3 (122 atoms): 258 s on 16 vCPUs (AMD EPYC).", "r²SCAN+rVV10 potentials and edges of a bulk crystal in our DFT code, 2 runs (2 to 20 atoms): 5 to 13 s each on 16 vCPUs (AMD EPYC, Intel Xeon).", "HSE06 band edges of a bulk crystal in our DFT code (2 atoms): 6 s on 16 vCPUs (Intel Xeon).", "HSE06 band edges of a bulk crystal in our DFT code (20 atoms): 14 s on 60 vCPUs (AMD EPYC).", "r²SCAN+rVV10 relaxation of a slab in our DFT code, 3 runs (52 to 122 atoms): 37 to 254 s each on 16 vCPUs (AMD EPYC).", "r²SCAN+rVV10 single point of a slab in our DFT code, 3 runs (52 to 122 atoms): 22 to 169 s each on 16 vCPUs (AMD EPYC, Intel Xeon)."]}